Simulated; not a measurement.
{"formula": "Tl12PoS5", "space_group": "C2/m", "property": "plasma frequency and Fermi velocity", "method": {"name": "r²SCAN+rVV10", "program": "The DFT code and BoltzTraP2 26.3.1", "known_error": "In our tests on 28 metals, its plasma frequencies missed the measured ones by 13% in the median and were mostly too high, most of all in the magnets Fe and FeSn, at 1.7 and 2.6 times the measured."}, "notes": ["BoltzTraP2 interpolated the bands from 322 irreducible k-points. The sums over the Fermi surface are at 300 K, without spin–orbit coupling. The plasma frequency is Drude's, unscreened. All electrons are taken to have one mean free path λ, which isn't calculated. Correlations that make electrons heavier are left out.", "The remaining notes are on the crystal's structure and ground state.", "Nearly all the compounds of Po from which the hull is built are copies of like elements' compounds, so a missing competing phase is likelier than usual."], "caution": "Some of these results are doubtful; see the notes after them.", "values": {"plasma_frequency_eV": 0.89, "rms_fermi_velocity_1e5_m_per_s": 4.44, "resistivity_times_mean_free_path_1e-16_ohm_m2": 279, "lowest_plasma_frequency_eV": 0.79, "highest_plasma_frequency_eV": 1.06, "resistivity_times_mean_free_path_along_best_axis_1e-16_ohm_m2": 213, "resistivity_times_mean_free_path_along_worst_axis_1e-16_ohm_m2": 334}, "structure": {"cell": {"a": 7.271, "b": 12.611, "c": 12.489, "beta": 101.13}, "sites": [["Tl", "4i", 0.1215, 0, 0.3617], ["Tl", "4i", 0.3227, 0, 0.8551], ["Tl", "8j", 0.1227, 0.333, 0.3692], ["Tl", "8j", 0.233, 0.1856, 0.1443], ["Po", "2a", 0, 0, 0], ["S", "2d", 0, 0.5, 0.5], ["S", "4g", 0, 0.3342, 0], ["S", "4h", 0, 0.1628, 0.5]], "relaxed_in": "r²SCAN+rVV10", "starting_structure": "a guess, made by putting other elements into another crystal's structure, with its cell estimated from like compounds, by learned potentials and a fit to DFT's volumes"}, "ground_state": {"method": "r²SCAN+rVV10", "program": "dft", "energy_above_hull_meV_per_atom": 34, "magnetic_order": "none"}, "notes_on_the_results": {"notes": ["The plasma frequency is 1.06 eV at 5° from the normal to the ab plane, 0.80 at 5° from a and 0.79 along b, with a root mean square of 0.89. On their own k-mesh, these sums have 0.048 states per eV and atom at the Fermi level.", "The resistivity times λ is 213 × 10⁻¹⁶ Ω m² at 5° from the normal to the ab plane, 326 at 5° from a and 334 along b, with a harmonic mean of 279.", "In this method it has few carriers, whose number rests on a slight overlap of the bands, so these figures are only rough."]}, "run_times": {"this_property": ["r²SCAN+rVV10 single point with band energies, 5 runs (18 atoms, 96 k-points): from 51 s (bands at 47 k-points) to 2.5 min (bands at 322 k-points) on 16 vCPUs (Intel Xeon), summing to 9.0 min.", "BoltzTraP2, band interpolation and Boltzmann transport, 3 runs (18 atoms, 3 bands): from 2 s (47 irreducible k-points) to 2 s (322 irreducible k-points) on 4 vCPUs (Intel Xeon), summing to 6 s.", "Together these used 2.4 vCPU-hours."]}}